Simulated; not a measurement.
{"property": "local vibrational modes of a defect", "host": "fluorite CaF₂", "formula": "CaF2", "defect": "a vacancy of Ca paired with an interstitial F", "symbol": "v_Ca–F_i", "charge": "-1", "space_group_of_the_host": "Fm-3m", "series": ["Local modes of an interstitial F paired with another defect, in fluorite CaF₂", "Local modes of v_Ca–F_i in fluorite CaF₂, by charge", "Local modes of v_Ca–F_i(-1) across hosts"], "method": "Every value is calculated by DFT, and not measured, in the plane-wave PAW program VASP 6.6.1, and is in the meta-GGA r²SCAN unless it's under another method's name. The cell has 72 sites, on the lattice of r²SCAN in our DFT code, with one mean-value k-point, a cutoff of 500 eV and the PAW files Ca_sv_GW and F_GW_new. Its charge has a uniform background, and its forces no correction for that. Each run began with a rough one in PBEsol, from neutral atoms, whose mismatch in charge can set off a BRMIX warning there. The form and spin that it starts from were the lowest at this charge in HSE06, in a search of many sites, shapes and spins in our DFT code, on an earlier build, in which this charge is stable for some Fermi levels. That leaves out states whose carrier spreads into the host's bands. Such a search misses a lower form in about 4% of cases. r²SCAN relaxed that start, and moved the light atom (F#1) by ±0.02 Å along three axes. The other force constants began as the perfect supercell's in r²SCAN, with guessed springs for new bonds. Those that a local mode needs were then calculated, by further moves along it, until at least 95% of it lay along calculated moves. That analysis is by our own code. To compare methods, the screened hybrid HSE06 and the GGAs PBEsol and RPBE were each set to relax the defect in that cell, and to move it there along the highest of those modes, up to three (only the highest of a degenerate set), allowing for a small change in their shape. All keep that one lattice. Each method's own would change its values. There is no dispersion term, spin–orbit coupling, temperature or zero-point expansion of the lattice.", "lab_check": "For modes of heavier atoms, r²SCAN passed a check against 45 measured lines in semiconductors, with none in an oxide. It found no mode for one. Its harmonic values of the rest were 2.0% off on average and 9% at worst, and its changes between defects in one host were 8% off, with the right sign in 269 of the 270 that were over 3%. HSE06 was about 2% off, and PBEsol and RPBE 3 to 4% too low. Over both H and heavier atoms, 45 isotope shifts were 4.6% off. Most of the measured lines were read in abstracts, reviews and tables, and no mode in a gap of the host's bands was among them.", "known_error": "In 95 defects in oxides, nitrides and other crystals with wide gaps, a cell of about twice this size changed local modes by 0.5% on average and 2.6% at most, but for one that relaxed otherwise. A 2×2×2 k-mesh changed those of about 120 defects by 0.2% on average and 3% at most. Harder PAW files at 950 eV changed 115 defects' modes by 0.5% on average and 7% at most. Moving every atom changed three defects' by at most 0.2%. A mode near a band's edge can count as local in one cell and not in another, and one can be missed if it's weakly localised, above all in a gap, or if it lies mostly on a displaced neighbour. Under 1,000 cm⁻¹ HSE06's values, which come from its forces, are now and then rough. ", "definitions": "A local mode here lies outside the perfect crystal's phonon bands (over 1% above their top, or in a gap and 2.5% clear of them), and has at least 30% of its kinetic energy on the light atoms and their neighbours. The defect's other atoms may have modes of their own, which are given apart, and only where they were calculated and lie over 2% above the bands. The point group is that of the atoms within about 3 Å of the defect, to 0.05 Å. Modes that it makes degenerate are given as one, at their mean, since the cell's shape and its k-points can split them, and can lower the point group too. Wavenumbers are harmonic unless they're called anharmonic, and are for each element's commonest isotope. Whether a mode shows in infrared absorption or Raman scattering isn't calculated. A light atom's force constants and own wavenumbers are with every other atom held, along its three principal axes, and aren't lines of a spectrum. Its quartiles are those of the wavenumbers among which its kinetic energy along that axis is shared once all atoms move. Inside the host's bands these are rough, since they rest mostly on the perfect crystal's force constants, and are no sharp lines. A small v is a vacancy.", "notes": ["In the search r²SCAN preferred a somewhat different structure, so in r²SCAN this one may be metastable."], "structure_in_r²SCAN": {"shape": "One F lies 0.40 Å from an 8-fold site of Ca, with 1 F at 1.41 Å.", "point_group": "C3v", "atoms_Å": {"F#1": "0.000 0.000 0.000", "F#2": "0.824 -0.818 0.804"}, "largest_force_left_eV/Å": 0.007}, "electrons_in_r²SCAN": {"net_spin_μB": 0, "least_gap_within_one_spin_at_the_k_point_eV": 2.58, "energies_of_other_net_spins_above_it_unrelaxed_eV": {"2 μB": 2.54}}, "top_of_the_host's_phonon_bands_in_r²SCAN": "440 cm⁻¹, from the force constants of a perfect cell of 120 sites. Those lack the long-range field of the longest longitudinal optical waves, which may lie higher, or in a gap. Without that field a gap among the optical bands can also close, and a mode in it then isn't listed.", "local_modes": [{"r²SCAN_wavenumber_cm⁻¹": 943, "degeneracy": 1, "lies": "115% above the host's phonon bands", "motion": "It mainly stretches F#2–F#1.", "shares_of_its_kinetic_energy": {"F#1": 0.5, "F#2": 0.5}, "moves_for_a_longest_of_1": {"F#1": "-0.58 0.58 -0.57", "F#2": "0.58 -0.58 0.57"}, "changes_of_bonds_with_those_moves": {"F#1–F#2": 2.0}, "direction_of_F#1's_move": "1° from a ⟨111⟩ direction", "by_method_cm⁻¹": {"r²SCAN": 943, "HSE06": 1080, "PBEsol": 890, "RPBE": 818}, "methods'_range_as_%_of_their_mean": 28.1}], "light_atoms_in_r²SCAN": [{"atom": "F#1", "neighbours_Å": {"F#2": 1.412}, "principal_axes": [{"axis": "-0.58 0.58 -0.57", "force_constant_eV/Å²": 31.7, "own_wavenumber_cm⁻¹": 673, "quartiles_cm⁻¹": [90, 940, 940]}, {"axis": "0.71 0.70 -0.02", "force_constant_eV/Å²": 2.18, "own_wavenumber_cm⁻¹": 177, "quartiles_cm⁻¹": [130, 170, 190]}, {"axis": "-0.39 0.41 0.82", "force_constant_eV/Å²": 1.86, "own_wavenumber_cm⁻¹": 163, "quartiles_cm⁻¹": [120, 160, 180]}]}], "bonds_by_method_Å": {"F#1–F#2": {"r²SCAN": 1.412, "HSE06": 1.377, "PBEsol": 1.416, "RPBE": 1.44}}, "host_crystal": {"primitive_cell_Å": ["2.7193 -2.7193 0.0000", "-2.7193 0.0000 -2.7193", "2.7193 2.7193 0.0000"], "supercell_matrices": {"72 sites": [[-2, -3, 0], [-2, -3, -3], [2, -1, 1]]}}, "run_times": ["r²SCAN relaxation, force constants and local modes, in VASP, in the small cell (72 atoms): 1,597 s on 16 vCPUs (AMD EPYC).", "HSE06 relaxation and displacements, in VASP, in the small cell (72 atoms): 2,229 s on 32 vCPUs (Intel Xeon).", "PBEsol relaxation and displacements, in VASP, in the small cell (72 atoms): 353 s on 16 vCPUs (AMD EPYC).", "RPBE relaxation and displacements, in VASP, in the small cell (72 atoms): 590 s on 16 vCPUs (AMD EPYC).", "r²SCAN single point at another spin, in VASP, in the small cell (72 atoms): 317 s on 16 vCPUs (AMD EPYC)."]}